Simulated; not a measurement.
{"material": "P6₃mc AlN(11-20) on C2/c SnNb₂O₆(100)", "family": "junctions of semiconductors and insulators", "design": {"substrate": "SnNb2O6", "film": "AlN", "fit": 1}, "method": "One abrupt interface between two stoichiometric slabs in vacuum, at 0 K, with the film strained to the substrate. Indices are on the axes of each space group's standard setting. Each crystal was relaxed beforehand in r²SCAN+rVV10 in VASP. The learned potential PET-MAD ranked its faces and endings, and with D3 chose the arrangement, and but for magnetic metals and some other magnets set the film's thinning and inner displacements and each slab's far face, which DFT holds as they are. r²SCAN+rVV10 in our DFT code (PAW, 480 eV, dipole correction) relaxed up to 6 Å on each side of the interface, and the same atoms of each slab alone, for up to three pairs of endings. The values are those of the pair with the highest work of separation less the cost of its two cuts, which is the potential's less what the bare slabs gain in DFT. Band edges are those of the unstrained bulk crystals in HSE06, plus any spin–orbit shift from r²SCAN in VASP, lined up by the atoms' potentials in each slab's middle, and followed to the interface along any field there.", "check_against_measurements": {"summary": "The valence offsets were compared with published measurements on 103 pairs, whatever face was measured, and the conduction offsets on 40, many of them derived from measured gaps. They were 0.91 and 0.93 eV off (root mean square). Half of the valence offsets were within 0.38 eV, but 19 missed by over 1 eV, and the worst by 3.9 eV. Sorted afterwards, those with a face that is said to be made neutral by a partly filled plane, or with a warning of a field, did no better than predicting no change, and those with a gap of over 6 eV were about 1.2 eV off. The work and the dipole are unchecked. About a fifth of the library was added after this comparison: most of its magnets, ordered alloys and semimetals, every crystal of over 24 atoms, and those with Pr, Nd or a noble gas.", "properties": {"valence offset": {"bar": "missed, with a mean error in a change of 0.92 eV, against a bar of 0.35 and 1.76 for predicting no change", "least_change_taken_as_resolved": "0.95 eV"}, "conduction offset": {"bar": "missed, with a mean error in a change of 0.70 eV, against a bar of 0.35 and 1.42 for predicting no change", "least_change_taken_as_resolved": "0.95 eV"}}}, "known_limit": "Our DFT code often warns that a k-mesh, which is shifted off Γ, lacks the crystal's symmetry. For 107 bulk crystals with that warning, the HSE06 gaps were within 0.1 eV of VASP's. Its effect on the slabs is untested.", "warnings": ["Nothing tests how far the two crystals would react in time, or whether this interface could be grown. Other faces, endings or oxygen contents can give very different values."], "caution": "Some of these results are doubtful; see the notes after them.", "substrate": {"formula": "SnNb2O6", "space_group": "C2/c", "lattice_lengths_A": [17.081, 4.876, 5.55], "face": "(100)", "cells_in_the_ending": 1, "outer_planes_before_relaxing": "Sn, O₂ at 1.2 Å, O₂ at 2.4 Å, Nb₂ at 2.9 Å (the cut goes through a plane of Sn₂, and leaves it partly filled, with Sn)", "on_the_relaxed_bare_face": "each element's outermost atom lies at a depth of 0.0 Å for Sn, 0.8 Å for O and 2.4 Å for Nb", "hse06_gap_eV": 2.48, "r2scan_rvv10_gap_without_spin_orbit_coupling_eV": 1.91, "spin_orbit_coupling_included": true, "bare_ionisation_energy_eV": 5.57, "bare_electron_affinity_eV": 3.09}, "film": {"formula": "AlN", "space_group": "P6_3mc", "lattice_lengths_A": [3.102, 3.102, 4.972], "face": "(11-20)", "cells_in_the_ending": 1, "outer_planes_before_relaxing": "Al₂N₂, Al₂N₂ at 1.6 Å", "on_the_relaxed_bare_face": "each element's outermost atom lies at a depth of 0.0 Å for N and 0.2 Å for Al", "note": "The lattice lengths are the unstrained crystal's, and the bare levels the strained film's.", "hse06_gap_eV": 5.64, "r2scan_rvv10_gap_without_spin_orbit_coupling_eV": 4.88, "spin_orbit_coupling_included": false, "bare_ionisation_energy_eV": 6.89, "bare_electron_affinity_eV": 1.25}, "fit": "1 cell of AlN(11-20) on 1 of SnNb₂O₆(100), with [0001] along [010], in 27.1 Å² and 102 atoms; the film is strained by +3.3% and −1.9% in the plane and −0.3% along its normal", "values": {"valence_offset_eV": -0.07, "conduction_offset_eV": 3.09, "work_of_separation_J_per_m2": 1.02, "shortest_distance_across_A": 1.97, "interface_dipole_eV": 1.25, "alignment": "between types I and II, as the two valence edges are nearly level"}, "standard_errors": {}, "definitions": {"valence_offset_eV": "The film's valence edge less the substrate's.", "conduction_offset_eV": "The film's conduction edge less the substrate's.", "work_of_separation_J_per_m2": "The energy to part the interface into two relaxed slabs, with the film still strained.", "shortest_distance_across_A": "The shortest distance between an atom of the substrate and one of the film.", "interface_dipole_eV": "How far joining raises the film's levels against the substrate's, from where a common vacuum level puts them."}, "search": ["the learned potential PET-MAD, with D3's dispersion, relaxed 32 placings, and has a work of separation of 1.23 J/m² for this one", "SnNb₂O₆ ends, before relaxing and in one cell of its face, in Sn, O₂ at 1.2 Å, O₂ at 2.4 Å, Nb₂ at 2.9 Å (the cut goes through a plane of Sn₂, and leaves it partly filled, with Sn)", "AlN ends, before relaxing and in one cell of its face, in Al₂N₂, Al₂N₂ at 1.6 Å"], "other_endings": [], "bonding": "shortest distance across 1.97 Å (Al–O, the film's atom first); contacts within 1.17 times their covalent radii and 0.7 Å of both atoms' shortest: Al–O 7.4 per nm² at 1.97–2.03 Å, N–Sn 3.7 per nm² at 2.07 Å", "structure": {"cell_A": [[4.876, 0.0, 0.0], [0.0, 5.55, 0.0], [0.0, 0.0, 56.0]], "symbols": "Sn O O O O Nb Nb O O O O Nb Nb O O O O Sn Sn O O O O Nb Nb O O O O Nb Nb O O O O Sn Sn O O O O Nb Nb O O O O Nb Nb O O O O Sn Al Al N N Al Al N N Al Al N N Al Al N N Al Al N N Al Al N N Al Al N N Al Al N N Al Al N N Al Al N N Al Al N N Al Al N N", "substrate_atoms": 54, "positions_from_the_learned_potential_A": [[1.0, 0.71, 6.6], [1.97, 4.57, 7.38], [2.61, 1.7, 7.5], [0.11, 2.81, 8.55], [4.8, 0.15, 8.45], [1.27, 4.15, 9.01], [3.53, 1.46, 9.05], [2.19, 0.39, 9.94], [2.71, 3.18, 9.91], [0.25, 4.39, 10.91], [4.6, 1.6, 10.97], [1.17, 0.62, 11.81], [3.71, 3.4, 11.81], [2.24, 2.05, 12.27], [2.64, 4.83, 12.27], [0.39, 0.19, 13.47], [4.49, 2.97, 13.47], [3.74, 1.09, 14.71], [1.14, 3.86, 14.71], [4.49, 4.76, 15.94], [0.39, 1.98, 15.94], [2.64, 2.9, 17.14], [2.24, 0.12, 17.14], [3.71, 4.33, 17.6], [1.17, 1.55, 17.6], [4.57, 0.59, 18.45], [0.31, 3.37, 18.45], [2.75, 4.51, 19.5], [2.13, 1.73, 19.5], [3.61, 0.77, 20.35], [1.27, 3.55, 20.35], [4.67, 2.2, 20.81], [0.2, 4.98, 20.81], [2.83, 0.34, 22.01], [2.05, 3.12, 22.01], [1.3, 1.24, 23.25], [3.58, 4.01, 23.25], [2.05, 4.91, 24.48], [2.83, 2.13, 24.48], [0.2, 3.05, 25.68], [4.67, 0.27, 25.68], [1.24, 4.51, 26.11], [3.58, 1.71, 26.14], [2.08, 0.8, 26.95], [2.77, 3.55, 26.97], [0.36, 4.63, 28.13], [4.48, 1.86, 28.08], [1.14, 0.93, 28.91], [3.67, 3.72, 28.81], [2.03, 2.53, 29.28], [2.75, 5.25, 29.16], [0.72, 0.64, 30.68], [4.13, 3.3, 30.67], [1.36, 3.74, 31.08], [1.48, 3.68, 49.23], [3.92, 5.18, 49.23], [3.24, 3.52, 49.4], [0.8, 5.33, 49.4], [1.38, 0.75, 47.93], [3.82, 2.56, 47.93], [3.27, 0.74, 47.89], [0.83, 2.56, 47.89], [1.39, 3.51, 46.32], [3.83, 5.34, 46.32], [3.28, 3.51, 46.34], [0.85, 5.34, 46.34], [1.39, 0.74, 44.79], [3.83, 2.57, 44.79], [3.28, 0.74, 44.79], [0.85, 2.56, 44.79], [1.39, 3.51, 43.25], [3.83, 5.35, 43.25], [3.28, 3.52, 43.25], [0.85, 5.34, 43.25], [1.39, 0.73, 41.71], [3.83, 2.57, 41.71], [3.28, 0.74, 41.71], [0.85, 2.56, 41.71], [1.39, 3.51, 40.16], [3.83, 5.35, 40.16], [3.28, 3.52, 40.16], [0.85, 5.34, 40.16], [1.39, 0.73, 38.62], [3.83, 2.57, 38.62], [3.28, 0.74, 38.62], [0.85, 2.56, 38.62], [1.39, 3.52, 37.1], [3.83, 5.35, 37.06], [3.28, 3.52, 37.07], [0.85, 5.34, 37.07], [1.39, 0.74, 35.52], [3.83, 2.57, 35.52], [3.28, 0.75, 35.53], [0.84, 2.56, 35.59], [1.4, 3.53, 34.09], [3.8, 5.38, 33.91], [3.28, 3.55, 33.95], [0.82, 5.33, 33.95], [1.42, 0.8, 32.46], [3.87, 2.48, 32.47], [3.22, 0.81, 32.48], [0.81, 2.51, 32.69]], "relaxed_positions_A": [[1.0, 0.71, 6.6], [1.97, 4.57, 7.38], [2.61, 1.7, 7.5], [0.11, 2.81, 8.55], [4.8, 0.15, 8.45], [1.27, 4.15, 9.01], [3.53, 1.46, 9.05], [2.19, 0.39, 9.94], [2.71, 3.18, 9.91], [0.25, 4.39, 10.91], [4.6, 1.6, 10.97], [1.17, 0.62, 11.81], [3.71, 3.4, 11.81], [2.24, 2.05, 12.27], [2.64, 4.83, 12.27], [0.39, 0.19, 13.47], [4.49, 2.97, 13.47], [3.74, 1.09, 14.71], [1.14, 3.86, 14.71], [4.49, 4.76, 15.94], [0.39, 1.98, 15.94], [2.64, 2.9, 17.14], [2.24, 0.12, 17.14], [3.71, 4.33, 17.6], [1.17, 1.55, 17.6], [4.57, 0.59, 18.45], [0.31, 3.37, 18.45], [2.75, 4.51, 19.5], [2.13, 1.73, 19.5], [3.61, 0.77, 20.35], [1.27, 3.55, 20.35], [4.67, 2.2, 20.81], [0.2, 4.98, 20.81], [2.83, 0.34, 22.01], [2.05, 3.12, 22.01], [1.3, 1.24, 23.25], [3.58, 4.01, 23.25], [2.05, 4.91, 24.48], [2.83, 2.13, 24.48], [0.2, 3.05, 25.68], [4.67, 0.27, 25.68], [1.25, 4.49, 26.12], [3.58, 1.7, 26.15], [2.09, 0.78, 26.94], [2.75, 3.54, 26.97], [0.34, 4.63, 28.11], [4.47, 1.86, 28.08], [1.13, 0.9, 28.92], [3.68, 3.69, 28.84], [2.03, 2.51, 29.3], [2.73, 5.22, 29.18], [0.68, 0.62, 30.66], [4.11, 3.26, 30.68], [1.35, 3.71, 31.13], [1.48, 3.61, 49.26], [3.92, 5.11, 49.26], [3.25, 3.46, 49.43], [0.81, 5.27, 49.43], [1.39, 0.68, 47.96], [3.83, 2.49, 47.96], [3.28, 0.68, 47.92], [0.84, 2.49, 47.92], [1.4, 3.45, 46.35], [3.83, 5.28, 46.35], [3.29, 3.44, 46.37], [0.85, 5.28, 46.37], [1.4, 0.67, 44.82], [3.84, 2.5, 44.82], [3.29, 0.68, 44.83], [0.85, 2.49, 44.83], [1.4, 3.44, 43.28], [3.84, 5.28, 43.28], [3.29, 3.45, 43.28], [0.85, 5.27, 43.28], [1.4, 0.67, 41.74], [3.84, 2.5, 41.74], [3.29, 0.68, 41.74], [0.85, 2.5, 41.74], [1.4, 3.44, 40.19], [3.84, 5.28, 40.19], [3.29, 3.45, 40.19], [0.85, 5.27, 40.19], [1.4, 0.67, 38.65], [3.84, 2.5, 38.65], [3.29, 0.68, 38.65], [0.85, 2.5, 38.65], [1.4, 3.45, 37.13], [3.84, 5.28, 37.09], [3.29, 3.46, 37.1], [0.85, 5.27, 37.09], [1.4, 0.67, 35.54], [3.84, 2.5, 35.55], [3.29, 0.68, 35.55], [0.85, 2.49, 35.61], [1.42, 3.46, 34.12], [3.81, 5.31, 33.94], [3.29, 3.47, 33.97], [0.84, 5.26, 33.97], [1.43, 0.72, 32.47], [3.88, 2.4, 32.5], [3.24, 0.73, 32.49], [0.83, 2.44, 32.69]], "largest_force_eV_per_A": 0.079}, "notes_on_the_results": {"warnings": ["SnNb₂O₆'s bare levels, and so the dipole, are those of its partly filled plane, and may be far from a real surface's. So may the line-up, where the crystals hardly bond."]}, "run_times": ["structure search with the learned potential PET-MAD and D3 (102 atoms): 219 s on 16 vCPUs (Intel Xeon).", "r²SCAN+rVV10 potentials and edges of a bulk crystal in our DFT code, 2 runs (4 to 18 atoms): 4 to 25 s each on 16 vCPUs (AMD EPYC, Intel Xeon).", "HSE06 band edges of a bulk crystal in our DFT code (18 atoms): 12 s on 60 vCPUs (AMD EPYC).", "HSE06 band edges of a bulk crystal in our DFT code (4 atoms): 8 s on 16 vCPUs (Intel Xeon).", "r²SCAN+rVV10 relaxation of a slab in our DFT code, 3 runs (48 to 102 atoms): 24 to 256 s each on 16 vCPUs (AMD EPYC).", "r²SCAN+rVV10 single point of a slab in our DFT code, 3 runs (48 to 102 atoms): 8 to 43 s each on 16 vCPUs (AMD EPYC)."]}